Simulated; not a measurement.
{"formula": "Sc3Ag3Sb4", "space_group": "I-43d", "property": "orbital make-up of the electronic states", "method": {"name": "r²SCAN, with Löwdin's projections of the states", "program": "our DFT code", "known_error": "In our tests on 61 crystals, our DFT code and VASP agreed within 0.05 eV on a centre and 1 point on a share nine times in ten, but another choice of orbitals often changes a share by 10 to 60% of itself, and typically moves a centre by 0.1 eV, or by 0.3 for an early metal's d and 0.7 for a metal's p."}, "notes": ["Our DFT code projects the states on free atoms' orbitals, made orthogonal by Löwdin's method, and our own script averages over energy, so counts and shares are approximate.", "A shell's centre is the mean energy of the middle 80% of its filled states, over all its element's atoms, and its marks are the means around their 10% and 90% points. Its count includes its share of the bonds, so a formally empty shell has one too.", "Energies are from the valence-band top, and states are counted down to −12 eV, or −17 for Sc 3d, Sb 5s and Sb 5p. A shell may have gaps between its marks, so its centre is a mean and needn't be a level. Weight in a distant band can pull a mark far out, and the centre too.", "The shares of the highest filled and the lowest empty state are means over any states that are degenerate with them. Those within 0.3 eV can differ, since a flatter band nearby can outweigh that state.", "The rest of the states lies in shells that aren't named, such as most elements' outer s, or in no orbital, as between the atoms. Most metals' empty p shells aren't projected on, so their neighbours' counts and shares take in part of that weight.", "The d shell of Sc is wide enough to take in part of the neighbours' states, so its weight in the filled states can be too high.", "These states are calculated without spin–orbit coupling, which would split Sb 5p."], "caution": "The crystal's structure or ground state is in some doubt; see the notes after the results.", "structure": {"cell": {"a": 9.662}, "sites": [["Sc", "12a", 0.375, 0, 0.25], ["Ag", "12b", 0.875, 0, 0.25], ["Sb", "16c", 0.0894, 0.0894, 0.0894]], "relaxed_in": "r²SCAN", "starting_structure": "a guess, made by putting other elements into a known structure and scaling its cell"}, "values": {"filled_shells": {"Sc 3d": {"electrons_per_atom": 1.8, "centre_eV": -1.77, "lower_mark_eV": -6.2, "upper_mark_eV": -0.3}, "Ag 4d": {"electrons_per_atom": 9.7, "centre_eV": -5.66, "lower_mark_eV": -6.2, "upper_mark_eV": -4.6}, "Sb 5s": {"electrons_per_atom": 1.7, "centre_eV": -9.25, "lower_mark_eV": -10.7, "upper_mark_eV": -3.7}, "Sb 5p": {"electrons_per_atom": 3.9, "centre_eV": -2.7, "lower_mark_eV": -6.0, "upper_mark_eV": -0.5}}, "shares_within_0.3_eV_of_the_valence_band_top_percent": {"Sb 5p": 51, "Sc 3d": 36, "Ag 4d": 4, "Sb 5s": 1, "the rest": 8}, "shares_within_0.3_eV_of_the_conduction_band_bottom_percent": {"Sc 3d": 71, "Sb 5p": 13, "Ag 4d": 4, "Sb 5s": 1, "the rest": 11}, "shares_of_the_highest_filled_state_percent": {"Sb 5p": 48, "Sc 3d": 42, "Ag 4d": 2, "the rest": 7}, "shares_of_the_lowest_empty_state_percent": {"Sc 3d": 71, "Sb 5p": 12, "Ag 4d": 5, "the rest": 12}}, "ground_state": {"method": "r²SCAN", "program": "our DFT code", "energy_above_hull_meV_per_atom": 221, "magnetic_order": "none"}, "notes_on_the_results": {"notes": ["The remaining notes are on the crystal's structure and ground state.", "Without spin–orbit coupling, a narrow gap in r²SCAN of a compound of Sb, Te, Hg or Tl can be too wide as well as too narrow."]}, "run_times": {"this_property": ["Our DFT code, r²SCAN single point with density of states (20 atoms, 5×5×5 k-mesh, 8×8×8 k-mesh for the density of states): 42 s on 16 vCPUs (AMD EPYC)."]}}